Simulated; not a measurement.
{"series": "Adsorption of single atoms on Ge(100)-(2×1), with one Cl on each dimer atom", "what_changes": "the element", "about": "These values are gathered from the members' own records, and the series may have further members that aren't given here. A pair of members is compared in the methods that have both. The methods disagree on it if two put it in opposite orders, each by more than any stated margin, and it's otherwise too close to tell if one is within that margin. Signs are counted likewise. A percentage is null where the mean size is within the margin. Agreement between methods doesn't show that they're right.", "quantities": [{"quantity": "adsorption energy, in eV", "methods_and_checks": ["Plane-wave PAW DFT, with one adsorbate in a periodic slab's cell. A learned potential proposed the poses, r²SCAN+rVV10 relaxed the best, and the other functionals took its lowest structure, which they relaxed again on metals and left as it was elsewhere, so another form may be lower in them. Each value is for the lowest structure found in which the adsorbate stays whole, counted from the clean slab and the free adsorbate, and is negative for binding. A member that reacted in every start, or in effect in its lowest structure, is missing. Reactions weren't searched for and no barrier was calculated, so a member with no remark on a lower product may be only metastable too. Members can also differ in their cell, as each one's coverage shows, and unlike surfaces in their slab's thickness and in how fully they're ended."], "members": [{"member": "H", "note": "0.8 per nm²; H bonded to the surface's Ge at 1.53 Å, with 1 Ge–Ge bond of the slab opened, reaching below the outermost atoms; its class is unchecked against measurements; its own record has a doubt", "r²SCAN+rVV10": -1.46, "rev-vdW-DF2": -1.56, "RPBE-D3": -1.42, "HSE06-D3": -1.36, "ωB97M-V": -1.5}, {"member": "N", "note": "0.8 per nm²; N bonded to the surface's Ge at 1.89 Å, with 1 Ge–Ge bond of the slab opened, reaching below the outermost atoms; its class is unchecked against measurements; its own record has a doubt", "r²SCAN+rVV10": -3.49, "rev-vdW-DF2": -4.04, "RPBE-D3": -3.66, "HSE06-D3": -3.31, "ωB97M-V": -3.38}, {"member": "O", "note": "0.8 per nm²; O bonded to the surface's Ge at 1.78 Å, with 1 Ge–Ge bond of the slab opened, reaching below the outermost atoms; its class is unchecked against measurements", "r²SCAN+rVV10": -5.47, "rev-vdW-DF2": -5.52, "RPBE-D3": -5.08, "HSE06-D3": -5.21, "ωB97M-V": -5.47}, {"member": "F", "note": "0.8 per nm²; F bonded to the surface's Ge at 1.77 Å, with 1 Ge–Ge bond of the slab opened, reaching below the outermost atoms; its class is unchecked against measurements", "r²SCAN+rVV10": -3.31, "rev-vdW-DF2": -3.46, "RPBE-D3": -3.14, "HSE06-D3": -3.05, "ωB97M-V": -3.26}, {"member": "Cl", "note": "0.8 per nm²; Cl bonded to the surface's Ge at 2.15 Å, with 1 Ge–Cl bond of the slab opened; this state may have a partly filled band, so its energy may depend more than usual on the coverage; its class is unchecked against measurements; its own record has a doubt", "r²SCAN+rVV10": -1.58, "rev-vdW-DF2": -1.8, "RPBE-D3": -1.54, "HSE06-D3": -1.35}], "agreement": {"margin": 0.05, "all methods": {"on_each_member's_sign": {"agree": 5, "disagree": 0}, "on_each_pair's_order": {"agree": 9, "disagree": 0, "too_close_to_tell": 1}}, "rev-vdW-DF2 against r²SCAN+rVV10": {"on_each_member's_sign": {"agree": 5, "disagree": 0}, "on_each_pair's_order": {"agree": 10, "disagree": 0}, "mean_difference": -0.214, "mean_absolute_difference_as_percent_of_the_mean_size": 7.0, "mean_absolute_difference_in_changes_between_members_as_percent_of_their_mean_size": 11.3}, "RPBE-D3 against r²SCAN+rVV10": {"on_each_member's_sign": {"agree": 5, "disagree": 0}, "on_each_pair's_order": {"agree": 10, "disagree": 0}, "mean_difference": 0.094, "mean_absolute_difference_as_percent_of_the_mean_size": 5.3, "mean_absolute_difference_in_changes_between_members_as_percent_of_their_mean_size": 12.6}, "HSE06-D3 against r²SCAN+rVV10": {"on_each_member's_sign": {"agree": 5, "disagree": 0}, "on_each_pair's_order": {"agree": 9, "disagree": 0, "too_close_to_tell": 1}, "mean_difference": 0.206, "mean_absolute_difference_as_percent_of_the_mean_size": 6.7, "mean_absolute_difference_in_changes_between_members_as_percent_of_their_mean_size": 4.0}, "ωB97M-V against r²SCAN+rVV10": {"on_each_member's_sign": {"agree": 4, "disagree": 0}, "on_each_pair's_order": {"agree": 6, "disagree": 0}, "mean_difference": 0.03, "mean_absolute_difference_as_percent_of_the_mean_size": 1.5, "mean_absolute_difference_in_changes_between_members_as_percent_of_their_mean_size": 4.1}}}]}